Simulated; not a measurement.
{"material": "Fd-3m Ti₂C(100) on P6₃/mmc LaSeF(10-10)", "family": "metals on semiconductors and insulators", "design": {"substrate": "LaSeF", "film": "Ti2C", "fit": 1}, "method": "One abrupt interface between two stoichiometric slabs in vacuum, at 0 K, with the film strained to the substrate. Indices are on the axes of each space group's standard setting. Each crystal was relaxed beforehand in r²SCAN+rVV10 in VASP. The learned potential PET-MAD ranked its faces and endings, and with D3 chose the arrangement, and but for magnetic metals and some other magnets set the film's thinning and inner displacements and each slab's far face, which DFT holds as they are. r²SCAN+rVV10 in our DFT code (PAW, 480 eV, dipole correction) relaxed up to 6 Å on each side of the interface, and the same atoms of each slab alone, for up to three pairs of endings. The values are those of the pair with the highest work of separation less the cost of its two cuts, which is the potential's less what the bare slabs gain in DFT. Band edges are those of the unstrained bulk crystals in HSE06, plus any spin–orbit shift from r²SCAN in VASP, lined up by the atoms' potentials in each slab's middle, and followed to the interface along any field there.", "check_against_measurements": {"summary": "The barriers were compared with published measurements on 249 pairs, whatever face was measured and with a pair's two barriers related by its measured gap, and were 0.45 eV off for electrons and 0.53 for holes (root mean square), with the largest misses on wide gaps. Their differences between two substrates under one metal beat predicting none, though for electrons only narrowly without the gaps of over 5 eV, but those between two metals on one substrate didn't: they were 0.44 eV off against 0.38, though 70% of those measured at 0.2 eV or more had the right sign. The works were compared with those of 62 pairs, mostly from liquid drops on ceramics or glass and then raised by 28% (the median by which the solid metals' calculated surface energies exceed their liquids' measured surface tensions), and were 0.76 J/m² too high on average, most of all on nitrides, SiC and diamond, and their differences were worse than predicting none (1.04 against 0.54 J/m²). The dipole is unchecked. Where two metals' barriers were calculated to differ by 0.65 eV or more, the measured difference was typically a third of that, so a ranking of metals is the calculation's, and may not hold in real contacts. The 25 electron barriers that were calculated at 0.6 eV or less, with 1.5 eV or more for holes, were 0.5 eV too low on average. About a fifth of the library was added after this comparison: most of its magnets, ordered alloys and semimetals, every crystal of over 24 atoms, and those with Pr, Nd or a noble gas. Eleven electron barriers with those metals, seven of them Cr's, were then 0.77 eV off, or 0.43 without Cr on BN, which was 2.2 eV too low. Three more were stopped unfinished.", "properties": {"electron barrier": {"bar": "missed, with an error in a change of substrate of 0.63 eV, against a bar of 0.40 and 1.31 for predicting no change", "least_change_taken_as_resolved": "0.65 eV"}, "hole barrier": {"bar": "missed, with an error in a change of substrate of 0.80 eV, against a bar of 0.40 and 1.71 for predicting no change", "least_change_taken_as_resolved": "0.8 eV"}}, "failed": {"a barrier's change between two metals on one substrate": "an error of 0.44 eV, against a bar of 0.40 and 0.38 for predicting no change", "work of separation": "an error in a change of 1.04 J/m², against a bar of 0.45 and 0.54 for predicting no change"}}, "known_limit": "Against measurements of liquid metals on crystals with a gap, this method's works of separation did worse than predicting no change. They are those of ideal, clean faces, and can be many times the measured ones, above all on diamond, SiC and nitrides.", "warnings": ["Nothing tests how far the two crystals would react in time, or whether this interface could be grown. Other faces, endings or oxygen contents can give very different values."], "caution": "Some of these results are doubtful; see the notes after them.", "substrate": {"formula": "LaSeF", "space_group": "P6_3/mmc", "lattice_lengths_A": [4.205, 4.205, 8.193], "face": "(10-10)", "cells_in_the_ending": 1, "outer_planes_before_relaxing": "F, La at 1.2 Å, Se₂ at 2.4 Å", "on_the_relaxed_bare_face": "each element's outermost atom lies at a depth of 0.0 Å for F, 1.2 Å for La and 2.3 Å for Se", "hse06_gap_eV": 2.45, "r2scan_rvv10_gap_without_spin_orbit_coupling_eV": 2.08, "spin_orbit_coupling_included": true, "bare_ionisation_energy_eV": 5.49, "bare_electron_affinity_eV": 3.04}, "film": {"formula": "Ti2C", "space_group": "Fd-3m", "lattice_lengths_A": [8.612, 8.612, 8.612], "face": "(100)", "cells_in_the_ending": 1, "outer_planes_before_relaxing": "Ti₄C₂, Ti₄C₂ at 2.2 Å", "on_the_relaxed_bare_face": "each element's outermost atom lies at a depth of 0.0 Å for C and 0.2 Å for Ti", "note": "The lattice lengths are the unstrained crystal's, and the bare levels the strained film's.", "bare_work_function_eV": 4.08}, "fit": "2 cells of Ti₂C(100) on 2 of LaSeF(10-10), with [010] along [0001], in 68.9 Å² and 132 atoms; the film is strained by −2.3% and −4.9% in the plane and +3.5% along its normal", "values": {"electron_barrier_eV": -0.19, "hole_barrier_eV": 2.64, "work_of_separation_J_per_m2": 0.91, "shortest_distance_across_A": 2.05, "interface_dipole_eV": 1.24}, "standard_errors": {"electron_barrier_eV": 0.2, "hole_barrier_eV": 0.2, "interface_dipole_eV": 0.2}, "definitions": {"electron_barrier_eV": "The substrate's conduction edge less the Fermi level.", "hole_barrier_eV": "The Fermi level less the substrate's valence edge.", "work_of_separation_J_per_m2": "The energy to part the interface into two relaxed slabs, with the film still strained.", "shortest_distance_across_A": "The shortest distance between an atom of the substrate and one of the film.", "interface_dipole_eV": "How far joining raises the film's levels against the substrate's, from where a common vacuum level puts them.", "standard_errors": "Rough allowances for tied endings, a field in a slab, charge in r²SCAN's bands or a semimetal's gap on the k-mesh. They aren't statistical, and leave out the method's own error."}, "search": ["the learned potential PET-MAD, with D3's dispersion, relaxed 32 placings, and has a work of separation of 1.38 J/m² for this one", "LaSeF ends, before relaxing and in one cell of its face, in F, La at 1.2 Å, Se₂ at 2.4 Å", "Ti₂C ends, before relaxing and in one cell of its face, in Ti₄C₂, Ti₄C₂ at 2.2 Å"], "other_endings": [], "bonding": "shortest distance across 2.05 Å (Ti–F, the film's atom first); contacts within 1.17 times their covalent radii and 0.7 Å of both atoms' shortest: Ti–F 5.8 per nm² at 2.05–2.18 Å, C–La 2.9 per nm² at 2.73–3.12 Å, Ti–Se 5.8 per nm² at 2.76–2.95 Å, Ti–La 1.5 per nm² at 3.25 Å", "structure": {"cell_A": [[0.0, 8.193, 0.0], [-8.411, 0.0, 0.0], [0.0, 0.0, 46.08]], "symbols": "F La Se Se La F La F Se Se La F La F Se Se La F La F Se Se La F La F Se Se La F F La Se Se La F La F Se Se La F La F Se Se La F La F Se Se La F La F Se Se La F Ti Ti C C Ti Ti Ti Ti C C Ti Ti Ti Ti C C Ti Ti Ti Ti C C Ti Ti Ti Ti C C Ti Ti Ti Ti C C Ti Ti Ti Ti C C Ti Ti Ti Ti C C Ti Ti Ti Ti C C Ti Ti Ti Ti C C Ti Ti Ti Ti C C Ti Ti Ti Ti C C Ti Ti", "substrate_atoms": 60, "positions_from_the_learned_potential_A": [[-8.41, 2.05, 7.07], [-2.1, 2.05, 8.28], [-8.41, 8.16, 9.44], [-8.41, 4.13, 9.44], [-2.1, 6.14, 10.63], [-2.1, 2.05, 10.64], [-4.2, 2.05, 11.85], [-4.2, 6.14, 11.87], [-2.11, 8.19, 13.07], [-2.11, 4.1, 13.07], [-0.0, 6.14, 14.28], [-0.0, 2.05, 14.28], [-2.1, 2.05, 15.5], [-2.1, 6.14, 15.5], [-0.0, 0.0, 16.71], [-0.0, 4.1, 16.71], [-2.1, 6.14, 17.93], [-2.1, 2.05, 17.93], [-4.21, 2.05, 19.14], [-4.21, 6.14, 19.14], [-2.1, 0.04, 20.38], [-2.08, 4.07, 20.49], [-0.02, 6.08, 21.47], [-0.01, 1.7, 22.06], [-2.18, 2.09, 22.92], [-1.91, 6.53, 22.87], [-4.29, 0.05, 24.13], [-4.2, 4.2, 23.86], [-2.15, 6.06, 25.17], [-4.17, 5.73, 26.59], [-4.21, 2.05, 7.07], [-6.31, 2.05, 8.28], [-4.2, 8.16, 9.44], [-4.2, 4.13, 9.44], [-6.31, 6.14, 10.63], [-6.31, 2.05, 10.64], [-8.41, 2.05, 11.85], [-8.41, 6.14, 11.87], [-6.31, 8.19, 13.07], [-6.31, 4.1, 13.07], [-4.21, 6.14, 14.28], [-4.21, 2.05, 14.28], [-6.31, 2.05, 15.5], [-6.31, 6.14, 15.5], [-4.21, 0.0, 16.71], [-4.21, 4.1, 16.71], [-6.31, 6.14, 17.93], [-6.31, 2.05, 17.93], [-8.41, 2.05, 19.14], [-8.41, 6.14, 19.14], [-6.32, 0.05, 20.39], [-6.34, 4.08, 20.47], [-4.21, 6.3, 21.58], [-4.19, 2.04, 21.61], [-6.23, 2.15, 22.82], [-6.52, 6.44, 22.87], [-0.83, 0.61, 26.14], [-0.04, 4.13, 24.08], [-6.29, 5.99, 25.19], [-6.08, 3.91, 26.6], [-0.92, 0.69, 38.87], [-7.12, 2.75, 38.88], [-2.97, 0.69, 39.01], [-5.07, 2.75, 39.01], [-0.82, 4.8, 38.81], [-3.02, 2.74, 38.81], [-5.05, 2.77, 36.78], [-2.99, 0.67, 36.78], [-2.97, 2.74, 36.72], [-0.86, 4.8, 36.72], [-0.9, 2.73, 36.65], [-2.94, 4.81, 36.65], [-0.9, 4.81, 34.61], [-2.93, 2.73, 34.61], [-2.97, 4.79, 34.52], [-0.86, 2.74, 34.52], [-0.83, 0.68, 34.41], [-7.2, 2.76, 34.41], [-0.83, 2.76, 32.4], [-3.0, 4.78, 32.4], [-2.97, 6.84, 32.29], [-5.07, 4.79, 32.3], [-5.11, 2.73, 32.2], [-2.93, 0.71, 32.19], [-5.11, 4.81, 30.19], [-2.92, 6.84, 30.16], [-2.95, 0.71, 30.06], [-5.07, 2.74, 30.09], [-0.85, 4.76, 30.01], [-2.99, 2.77, 30.03], [-0.74, 6.85, 28.02], [-3.01, 0.76, 27.94], [-3.03, 2.81, 27.84], [-0.9, 4.82, 27.74], [-1.0, 2.77, 27.79], [-2.93, 4.83, 28.04], [-5.13, 4.79, 38.87], [-2.91, 6.85, 38.88], [-7.18, 4.79, 39.01], [-0.87, 6.85, 39.01], [-5.02, 0.71, 38.81], [-7.22, 6.84, 38.81], [-0.84, 6.87, 36.78], [-7.2, 4.77, 36.78], [-7.18, 6.84, 36.72], [-5.07, 0.7, 36.72], [-5.1, 6.83, 36.65], [-7.14, 0.72, 36.65], [-5.1, 0.71, 34.61], [-7.14, 6.83, 34.61], [-7.17, 0.7, 34.52], [-5.07, 6.84, 34.52], [-5.04, 4.78, 34.41], [-3.0, 6.86, 34.41], [-5.04, 6.86, 32.4], [-7.21, 0.68, 32.4], [-7.18, 2.74, 32.29], [-0.86, 0.7, 32.29], [-0.9, 6.83, 32.2], [-7.14, 4.8, 32.21], [-0.89, 0.72, 30.18], [-7.15, 2.72, 30.15], [-7.19, 4.79, 30.12], [-0.85, 6.85, 30.1], [-5.04, 0.69, 30.03], [-7.19, 6.87, 30.0], [-5.05, 2.74, 27.98], [-7.26, 4.73, 28.05], [-7.06, 6.76, 27.77], [-5.06, 0.71, 27.82], [-5.03, 6.89, 28.07], [-7.1, 0.62, 27.85]], "relaxed_positions_A": [[-8.41, 2.05, 7.07], [-2.1, 2.05, 8.28], [-8.41, 8.16, 9.44], [-8.41, 4.13, 9.44], [-2.1, 6.14, 10.63], [-2.1, 2.05, 10.64], [-4.2, 2.05, 11.85], [-4.2, 6.14, 11.87], [-2.11, 8.19, 13.07], [-2.11, 4.1, 13.07], [0.0, 6.14, 14.28], [0.0, 2.05, 14.28], [-2.1, 2.05, 15.5], [-2.1, 6.14, 15.5], [0.0, 0.0, 16.71], [0.0, 4.1, 16.71], [-2.1, 6.14, 17.93], [-2.1, 2.05, 17.93], [-4.21, 2.05, 19.14], [-4.21, 6.14, 19.14], [-2.11, 0.04, 20.33], [-2.08, 4.07, 20.44], [-0.03, 6.09, 21.49], [-0.01, 1.67, 22.01], [-2.18, 2.08, 22.95], [-1.96, 6.51, 22.81], [-4.31, 0.07, 24.1], [-4.2, 4.18, 23.83], [-2.17, 6.08, 25.16], [-4.21, 5.7, 26.51], [-4.21, 2.05, 7.07], [-6.31, 2.05, 8.28], [-4.2, 8.16, 9.44], [-4.2, 4.13, 9.44], [-6.31, 6.14, 10.63], [-6.31, 2.05, 10.64], [-8.41, 2.05, 11.85], [-8.41, 6.14, 11.87], [-6.31, 8.19, 13.07], [-6.31, 4.1, 13.07], [-4.21, 6.14, 14.28], [-4.21, 2.05, 14.28], [-6.31, 2.05, 15.5], [-6.31, 6.14, 15.5], [-4.21, 0.0, 16.71], [-4.21, 4.1, 16.71], [-6.31, 6.14, 17.93], [-6.31, 2.05, 17.93], [-8.41, 2.05, 19.14], [-8.41, 6.14, 19.14], [-6.32, 0.04, 20.34], [-6.34, 4.08, 20.42], [-4.23, 6.3, 21.6], [-4.19, 2.03, 21.58], [-6.23, 2.15, 22.82], [-6.53, 6.45, 22.83], [-0.75, 0.6, 26.0], [-0.05, 4.14, 23.99], [-6.33, 5.99, 25.19], [-6.11, 3.91, 26.52], [-0.91, 0.7, 38.92], [-7.11, 2.76, 38.93], [-2.96, 0.7, 39.06], [-5.06, 2.76, 39.06], [-0.81, 4.81, 38.86], [-3.0, 2.74, 38.86], [-5.03, 2.78, 36.83], [-2.98, 0.68, 36.83], [-2.96, 2.75, 36.77], [-0.85, 4.8, 36.77], [-0.89, 2.74, 36.7], [-2.92, 4.82, 36.7], [-0.88, 4.82, 34.66], [-2.92, 2.74, 34.66], [-2.95, 4.8, 34.57], [-0.85, 2.75, 34.57], [-0.82, 0.69, 34.46], [-7.19, 2.77, 34.46], [-0.82, 2.76, 32.44], [-2.98, 4.79, 32.43], [-2.95, 6.85, 32.33], [-5.06, 4.8, 32.33], [-5.09, 2.74, 32.21], [-2.92, 0.72, 32.21], [-5.09, 4.81, 30.21], [-2.91, 6.85, 30.19], [-2.94, 0.72, 30.08], [-5.05, 2.75, 30.09], [-0.85, 4.77, 29.98], [-2.97, 2.78, 29.99], [-0.74, 6.87, 27.97], [-2.96, 0.74, 27.95], [-3.01, 2.8, 27.8], [-0.89, 4.81, 27.7], [-1.0, 2.76, 27.73], [-2.92, 4.84, 28.02], [-5.11, 4.8, 38.92], [-2.9, 6.86, 38.93], [-7.16, 4.79, 39.06], [-0.85, 6.86, 39.06], [-5.01, 0.71, 38.86], [-7.21, 6.84, 38.86], [-0.83, 6.87, 36.83], [-7.19, 4.78, 36.83], [-7.16, 6.85, 36.77], [-5.05, 0.71, 36.77], [-5.09, 6.83, 36.7], [-7.13, 0.72, 36.7], [-5.09, 0.72, 34.66], [-7.12, 6.84, 34.66], [-7.16, 0.7, 34.57], [-5.05, 6.85, 34.57], [-5.02, 4.78, 34.46], [-2.99, 6.86, 34.46], [-5.03, 6.86, 32.43], [-7.19, 0.69, 32.43], [-7.16, 2.75, 32.32], [-0.85, 0.7, 32.33], [-0.88, 6.84, 32.21], [-7.14, 4.8, 32.22], [-0.87, 0.72, 30.19], [-7.13, 2.73, 30.17], [-7.18, 4.8, 30.12], [-0.83, 6.85, 30.09], [-5.02, 0.7, 30.0], [-7.17, 6.87, 29.96], [-5.04, 2.76, 27.95], [-7.23, 4.73, 28.03], [-7.02, 6.76, 27.71], [-5.03, 0.72, 27.81], [-4.98, 6.9, 28.02], [-7.07, 0.62, 27.83]], "largest_force_eV_per_A": 0.03}, "notes_on_the_results": {"warnings": ["The Fermi level has reached r²SCAN's own conduction band, whose carriers hold it back, so the barriers are less sure. The edges are read just behind the relaxed atoms.", "A negative barrier's size isn't reliable, since the edges were corrected after the charge had settled, and the k-mesh misses the band's extremum. It means that there is little or no barrier, and that the other is about the gap.", "The joined cell has rearranged, moving an atom of F in LaSeF by 3.2 Å, and another search could end elsewhere.", "The crystals have begun to react or mix, and the values include that. These atoms have lost at least half of their shortest bonds to their own crystal, and are bonded to the other: 1 Se of LaSeF (from F to Ti) and 1 F of LaSeF (from La to Ti)."]}, "run_times": ["structure search with the learned potential PET-MAD and D3 (132 atoms): 393 s on 16 vCPUs (AMD EPYC).", "r²SCAN+rVV10 potentials and edges of a bulk crystal in our DFT code (6 atoms): 6 s on 16 vCPUs (AMD EPYC).", "HSE06 band edges of a bulk crystal in our DFT code (6 atoms): 10 s on 16 vCPUs (AMD EPYC).", "r²SCAN+rVV10 relaxation of a slab in our DFT code, 3 runs (60 to 132 atoms): 55 to 514 s each on 16 vCPUs (AMD EPYC).", "r²SCAN+rVV10 single point of a slab in our DFT code, 3 runs (60 to 132 atoms): 48 to 571 s each on 16 vCPUs (Intel Xeon)."]}